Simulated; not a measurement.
{"formula": "Cm2Ta2O7Cl2", "space_group": "C2/m", "property": "magnetic ground state among collinear orders", "method": {"name": "r²SCAN", "program": "dft", "known_error": "On compounds of Ce, Yb and the actinides in our tests, it told rightly whether a magnet has a net moment or is an antiferromagnet in 29 of 41, and gave moments to 30 of 43 that have no magnetic order."}, "notes": ["The moments are spins alone, and a site's is that within a sphere whose radius is about 0.4 of its atom's shortest bond.", "The values with spin–orbit coupling rest on a further run, with no atom moved and the spins started along c. All the others leave it out.", "Nearly all the compounds of Cm from which the hull is built are copies of like elements' compounds, so a missing competing phase is likelier than usual.", "In a wide-gap oxide of Ti, V, Nb, Ta, Mo or W, the gap in r²SCAN is typically 0 to 15% below the measured edge of absorption, by our tests.", "With spin–orbit coupling a gap in r²SCAN is usually too narrow, so it needn't be nearer the real one than the gap without."], "caution": "Some of these results are doubtful; see the notes after them.", "values": {"magnetic_order": "antiferromagnetic", "kind_of_order_is_decided_in_this_method": true, "net_moment_μB_per_formula_unit": 0.0, "site_moments_μB": {"Cm": [6.44, -6.44]}, "with_spin_orbit": {"sizes_of_spin_moments_μB": {"Cm": 6.26}}, "without_it_on_the_same_k_points": {"sizes_of_spin_moments_μB": {"Cm": 6.44}}, "list_of_orders": [{"order": "the ground state's order (spins opposed in 3/4 of the Cm–Cm pairs at 3.91 Å, all at 5.45 Å and none at 6.88 Å)", "energy_meV_per_magnetic_atom": -6.3}, {"order": "spins opposed in 3/4 of the Cm–Cm pairs at 3.91 Å, all at 5.45 Å and all at 6.88 Å", "energy_meV_per_magnetic_atom": -6.3}, {"order": "spins opposed in 3/4 of the Cm–Cm pairs at 3.91 Å, none at 5.45 Å and none at 6.88 Å", "energy_meV_per_magnetic_atom": -6.2}, {"order": "spins opposed in 3/4 of the Cm–Cm pairs at 3.91 Å, none at 5.45 Å and all at 6.88 Å", "energy_meV_per_magnetic_atom": -6.2}, {"order": "parallel spins", "energy_meV_per_magnetic_atom": 0}]}, "structure": {"cell": {"a": 15.392, "b": 3.913, "c": 6.881, "beta": 113.73}, "sites": [["Cm", "4i", 0.3068, 0, 0.3351], ["Ta", "4i", 0.0346, 0, 0.2991], ["O", "2a", 0, 0, 0], ["O", "4i", 0.0811, 0, 0.6539], ["O", "4i", 0.1755, 0, 0.4321], ["O", "4i", 0.4537, 0, 0.6616], ["Cl", "4i", 0.3214, 0, 0.9337]], "relaxed_in": "r²SCAN", "starting_structure": "a guess, made by putting other elements into another crystal's structure, with its cell estimated from like compounds, by learned potentials and a fit to DFT's volumes"}, "ground_state": {"method": "r²SCAN", "program": "dft", "energy_above_hull_meV_per_atom": 0}, "notes_on_the_results": {"notes": ["By their coarse meshes of k-points, the list's energies can be several meV off.", "Spins are opposed in 3/4 of the Cm–Cm pairs at 3.91 Å and in half at 4.65 Å. The spins form (110) layers 1.5 to 2.3 Å apart, two up and two down.", "This is the lowest state found from 12 collinear starts. The list's distances and energies, per Cm, are from rougher runs with fewer k-points, on the structure relaxed from parallel spins. With the full k-points, and relaxed only where that promised a gain, this state lies 6.3 meV per Cm below parallel spins. Relaxing this order promised next to no gain, so its structure is the one to which the parallel start relaxed. The list leaves out further states, from −4.3 up."]}}